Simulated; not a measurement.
{"material": "Fd-3m C(110) on F-43m LiZnN(110)", "family": "junctions of semiconductors and insulators", "design": {"substrate": "LiZnN", "film": "C", "fit": 1}, "method": "One abrupt interface between two stoichiometric slabs in vacuum, at 0 K, with the film strained to the substrate. Indices are on the axes of each space group's standard setting. Each crystal was relaxed beforehand in r²SCAN+rVV10 in VASP. The learned potential PET-MAD ranked its faces and endings, and with D3 chose the arrangement, and but for magnetic metals and some other magnets set the film's thinning and inner displacements and each slab's far face, which DFT holds as they are. r²SCAN+rVV10 in our DFT code (PAW, 480 eV, dipole correction) relaxed up to 6 Å on each side of the interface, and the same atoms of each slab alone, for up to three pairs of endings. The values are those of the pair with the highest work of separation less the cost of its two cuts, which is the potential's less what the bare slabs gain in DFT. A bare slab of diamond, Si, Ge or SiC is then run again, as a single point, from alternating spins on its atoms that lack a fourth neighbour. If that lowers it by over 0.02 J/m², the joined cell is run from the same start. A cell that spin lowers by over 0.005 J/m², and leaves with a force of over 0.3 eV/Å, is relaxed again with it, and each cell's lowest state counts. That is done for the first pair of endings, and for any other that trails it by less than the first's bare slabs gain plus 0.15 J/m², and their ranking then counts each joined cell's gain too. Band edges are those of the unstrained bulk crystals in HSE06, plus any spin–orbit shift, lined up by the atoms' potentials in each slab's middle, and followed to the interface along any field there. The spin–orbit shifts of LiZnN are from r²SCAN in VASP.", "check_against_measurements": {"summary": "The valence offsets were compared with published measurements on 103 pairs, whatever face was measured, and the conduction offsets on 40, many of them derived from measured gaps. They were 0.91 and 0.93 eV off (root mean square). Half of the valence offsets were within 0.38 eV, but 19 missed by over 1 eV, and the worst by 3.9 eV. Sorted afterwards, those with a face that is said to be made neutral by a partly filled plane, or with a warning of a field, did no better than predicting no change, and those with a gap of over 6 eV were about 1.2 eV off. The work and the dipole are unchecked. About a fifth of the library was added after this comparison: most of its magnets, ordered alloys and semimetals, every crystal of over 24 atoms, and those with Pr, Nd or a noble gas.", "properties": {"valence offset": {"bar": "missed, with a mean error in a change of 0.92 eV, against a bar of 0.35 and 1.76 for predicting no change", "least_change_taken_as_resolved": "0.95 eV"}, "conduction offset": {"bar": "missed, with a mean error in a change of 0.70 eV, against a bar of 0.35 and 1.42 for predicting no change", "least_change_taken_as_resolved": "0.95 eV"}}}, "known_limit": "Our DFT code often warns that a k-mesh, which is shifted off Γ, lacks the crystal's symmetry. For 107 bulk crystals with that warning, the HSE06 gaps were within 0.1 eV of VASP's. Its effect on the slabs is untested.", "warnings": ["Nothing tests how far the two crystals would react in time, or whether this interface could be grown. Other faces, endings or oxygen contents can give very different values."], "caution": "Some of these results are doubtful; see the notes after them.", "substrate": {"formula": "LiZnN", "space_group": "F-43m", "lattice_lengths_A": [4.86, 4.86, 4.86], "face": "(110)", "cells_in_the_ending": 1, "outer_planes_before_relaxing": "LiZnN, LiZnN at 1.7 Å", "on_the_relaxed_bare_face": "each element's outermost atom lies at a depth of 0.0 Å for Li, 0.4 Å for N and 0.6 Å for Zn", "hse06_gap_eV": 1.9, "r2scan_rvv10_gap_without_spin_orbit_coupling_eV": 1.03, "spin_orbit_coupling_included": true, "bare_ionisation_energy_eV": 4.48, "bare_electron_affinity_eV": 2.58}, "film": {"formula": "C", "space_group": "Fd-3m", "lattice_lengths_A": [3.559, 3.559, 3.559], "face": "(110)", "cells_in_the_ending": 1, "outer_planes_before_relaxing": "C₂, C₂ at 1.3 Å, C₂ at 2.5 Å", "note": "The lattice lengths are the unstrained crystal's, and the bare levels the strained film's.", "hse06_gap_eV": 5.3, "r2scan_rvv10_gap_without_spin_orbit_coupling_eV": 4.34, "spin_orbit_coupling_included": false, "bare_ionisation_energy_eV": 6.36, "bare_electron_affinity_eV": 1.06}, "fit": "2 cells of C(110) on 1 of LiZnN(110), with [001] along [1-10], in 16.7 Å² and 87 atoms; the film is strained by −3.4% and −3.4% in the plane and +0.5% along its normal", "values": {"valence_offset_eV": 1.0, "conduction_offset_eV": 4.41, "work_of_separation_J_per_m2": 2.97, "shortest_distance_across_A": 1.36, "interface_dipole_eV": 2.89, "alignment": "staggered (type II), with the lower conduction edge in LiZnN and the higher valence edge in C"}, "standard_errors": {}, "definitions": {"valence_offset_eV": "The film's valence edge less the substrate's.", "conduction_offset_eV": "The film's conduction edge less the substrate's.", "work_of_separation_J_per_m2": "The energy to part the interface into two relaxed slabs, with the film still strained.", "shortest_distance_across_A": "The shortest distance between an atom of the substrate and one of the film.", "interface_dipole_eV": "How far joining raises the film's levels against the substrate's, from where a common vacuum level puts them."}, "search": ["the learned potential PET-MAD, with D3's dispersion, relaxed 32 placings, and has a work of separation of 3.33 J/m² for this one", "LiZnN ends, before relaxing and in one cell of its face, in LiZnN, LiZnN at 1.7 Å", "C ends, before relaxing and in one cell of its face, in C₂, C₂ at 1.3 Å, C₂ at 2.5 Å", "the far face of C, away from the interface, is capped with hydrogen, which the count of atoms includes"], "other_endings": [], "bonding": "shortest distance across 1.36 Å (C–N, the film's atom first); contacts within 1.17 times their covalent radii and 0.7 Å of both atoms' shortest: C–N 6.0 per nm² at 1.36 Å, C–Li 6.0 per nm² at 2.03 Å, C–Zn 12.0 per nm² at 2.05–2.11 Å", "structure": {"cell_A": [[3.436, 0.0, 0.0], [0.0, 4.86, 0.0], [0.0, 0.0, 50.4]], "symbols": "Li Zn N Li Zn N Li Zn N Li Zn N Li Zn N Li Zn N Li Zn N Li Zn N Li Zn N Li Zn N Li Zn N Li Zn N Li Zn N C C C C C C C C C C C C C C C C C C C C C C H H C C C C C C C C C C C C C C C C C C C C C C H H", "substrate_atoms": 39, "positions_from_the_learned_potential_A": [[3.43, 0.0, 7.1], [0.0, 2.65, 7.62], [1.72, 3.62, 7.46], [1.72, 2.38, 9.2], [1.72, 4.84, 9.06], [0.0, 1.21, 9.08], [3.44, 0.0, 10.82], [0.0, 2.45, 10.86], [1.72, 3.65, 10.85], [1.72, 2.43, 12.54], [1.72, 0.0, 12.54], [3.44, 1.21, 12.54], [0.0, 0.0, 14.26], [0.0, 2.43, 14.26], [1.72, 3.64, 14.26], [1.72, 2.43, 15.98], [1.72, 0.0, 15.98], [0.0, 1.21, 15.98], [3.44, 0.0, 17.7], [0.0, 2.43, 17.7], [1.72, 3.64, 17.7], [1.72, 2.43, 19.42], [1.72, 0.0, 19.42], [0.0, 1.21, 19.42], [0.0, 0.0, 21.13], [3.44, 2.43, 21.13], [1.72, 3.64, 21.13], [1.72, 2.43, 22.85], [1.72, 4.86, 22.85], [3.44, 1.21, 22.85], [0.02, 4.83, 24.53], [3.41, 2.42, 24.56], [1.72, 3.64, 24.57], [1.61, 2.49, 26.31], [1.77, 0.07, 26.2], [0.04, 1.19, 26.28], [0.11, 4.58, 27.83], [3.1, 1.96, 28.13], [1.93, 3.65, 27.84], [1.96, 1.33, 42.4], [1.11, 0.12, 42.4], [0.25, 0.12, 41.15], [2.82, 1.33, 41.15], [1.97, 1.33, 39.89], [1.1, 0.12, 39.89], [0.25, 0.12, 38.63], [2.82, 1.33, 38.63], [1.96, 1.33, 37.36], [1.1, 0.12, 37.36], [0.25, 0.12, 36.1], [2.82, 1.33, 36.1], [1.96, 1.33, 34.84], [1.1, 0.12, 34.84], [0.25, 0.12, 33.57], [2.82, 1.33, 33.57], [1.97, 1.33, 32.29], [1.1, 0.12, 32.32], [0.26, 0.09, 31.02], [2.81, 1.33, 31.01], [1.94, 1.28, 29.69], [1.2, 0.01, 29.86], [2.57, 1.33, 43.3], [0.5, 0.12, 43.3], [1.96, 3.76, 42.4], [1.11, 2.55, 42.4], [0.25, 2.55, 41.15], [2.82, 3.76, 41.15], [1.97, 3.76, 39.89], [1.1, 2.55, 39.89], [0.25, 2.55, 38.63], [2.82, 3.76, 38.63], [1.96, 3.76, 37.36], [1.1, 2.55, 37.36], [0.25, 2.55, 36.1], [2.82, 3.76, 36.1], [1.96, 3.76, 34.84], [1.1, 2.55, 34.84], [0.25, 2.55, 33.57], [2.82, 3.76, 33.57], [1.96, 3.76, 32.3], [1.1, 2.54, 32.3], [0.21, 2.56, 30.98], [2.86, 3.78, 31.14], [1.41, 3.68, 29.11], [1.02, 2.47, 29.74], [2.57, 3.76, 43.3], [0.5, 2.55, 43.3]], "relaxed_positions_A": [[3.43, 0.0, 7.1], [0.0, 2.65, 7.62], [1.72, 3.62, 7.46], [1.72, 2.38, 9.2], [1.72, 4.84, 9.06], [0.0, 1.21, 9.08], [3.44, 0.0, 10.82], [0.0, 2.45, 10.86], [1.72, 3.65, 10.85], [1.72, 2.43, 12.54], [1.72, 0.0, 12.54], [3.44, 1.21, 12.54], [0.0, 0.0, 14.26], [0.0, 2.43, 14.26], [1.72, 3.64, 14.26], [1.72, 2.43, 15.98], [1.72, 0.0, 15.98], [0.0, 1.21, 15.98], [3.44, 0.0, 17.7], [0.0, 2.43, 17.7], [1.72, 3.64, 17.7], [1.72, 2.43, 19.42], [1.72, 0.0, 19.42], [0.0, 1.21, 19.42], [0.0, 0.0, 21.13], [3.44, 2.43, 21.13], [1.72, 3.64, 21.13], [1.72, 2.43, 22.85], [1.72, 4.86, 22.85], [3.44, 1.21, 22.85], [0.03, 4.84, 24.54], [3.41, 2.42, 24.57], [1.72, 3.64, 24.56], [1.62, 2.48, 26.3], [1.77, 0.07, 26.22], [0.04, 1.19, 26.27], [0.1, 4.63, 27.92], [3.05, 1.93, 28.15], [1.93, 3.65, 27.83], [1.9, 1.4, 42.42], [1.06, 0.19, 42.42], [0.2, 0.19, 41.17], [2.77, 1.4, 41.17], [1.91, 1.4, 39.91], [1.05, 0.19, 39.91], [0.19, 0.19, 38.65], [2.77, 1.4, 38.65], [1.91, 1.4, 37.39], [1.05, 0.19, 37.39], [0.19, 0.19, 36.12], [2.77, 1.4, 36.12], [1.91, 1.4, 34.86], [1.05, 0.19, 34.86], [0.19, 0.19, 33.59], [2.77, 1.4, 33.59], [1.92, 1.4, 32.31], [1.05, 0.18, 32.36], [0.26, 0.13, 31.08], [2.8, 1.38, 31.01], [1.95, 1.22, 29.72], [1.39, -0.12, 30.03], [2.52, 1.4, 43.32], [0.45, 0.19, 43.32], [1.9, 3.83, 42.42], [1.06, 2.62, 42.42], [0.2, 2.62, 41.17], [2.77, 3.83, 41.17], [1.91, 3.83, 39.91], [1.05, 2.62, 39.91], [0.19, 2.62, 38.65], [2.77, 3.83, 38.65], [1.91, 3.83, 37.39], [1.05, 2.62, 37.39], [0.19, 2.62, 36.12], [2.77, 3.83, 36.12], [1.91, 3.83, 34.86], [1.05, 2.62, 34.86], [0.19, 2.62, 33.59], [2.77, 3.83, 33.59], [1.91, 3.84, 32.34], [1.04, 2.62, 32.3], [0.15, 2.62, 30.97], [2.72, 3.91, 31.08], [1.39, 3.59, 29.08], [0.97, 2.41, 29.7], [2.52, 3.83, 43.32], [0.45, 2.62, 43.32]], "largest_force_eV_per_A": 0.061}, "spins_of_the_dangling_bonds": ["from a start with alternating spins, and in our DFT code's spheres, the 4 atoms with dangling bonds on C's joining face keep 0.26 µB, of both signs, when it's bare, and next to none in the joined cell", "spin on the dangling bonds of its joining face lowers C's bare slab by 0.55 J/m², once it's relaxed again", "starting the dangling bonds with spin lowers the joined cell by next to nothing"], "notes_on_the_results": {"warnings": ["Alone, the slab of C has states deep in its gap, as a face that isn't fully reconstructed does. Its bare levels, the dipole and the work may therefore be far from a real surface's, and so may the line-up where the crystals hardly bond.", "The dangling bonds' spins were started only in the collinear ways that the method names, on structures that were found without them. r²SCAN often favours magnetism too much, and the real face may have none."]}, "run_times": ["structure search with the learned potential PET-MAD and D3 (87 atoms): 254 s on 16 vCPUs (Intel Xeon).", "r²SCAN+rVV10 potentials and edges of a bulk crystal in our DFT code, 2 runs (2 to 3 atoms): 3 to 7 s each on 16 vCPUs (AMD EPYC).", "HSE06 band edges of a bulk crystal in our DFT code, 2 runs (2 to 3 atoms): 4 to 5 s each on 16 vCPUs (AMD EPYC).", "r²SCAN+rVV10 relaxation of a slab in our DFT code, 3 runs (39 to 87 atoms): 40 to 181 s each on 16 vCPUs (AMD EPYC, Intel Xeon).", "r²SCAN+rVV10 single point of a slab in our DFT code, 3 runs (39 to 87 atoms): 18 to 70 s each on 16 vCPUs (AMD EPYC, Intel Xeon).", "r²SCAN+rVV10 single point of a slab, from further starts of its spins, in our DFT code, 3 runs (48 to 87 atoms): 25 to 163 s each on 16 vCPUs (AMD EPYC, Intel Xeon).", "r²SCAN+rVV10 relaxation of a slab, from further starts of its spins, in our DFT code (48 atoms): 226 s on 16 vCPUs (Intel Xeon).", "HSE06 band edges of LiZnN, at listed points and over the zone, in our DFT code (3 atoms): 7 s on 16 vCPUs (AMD EPYC).", "HSE06 band edges of C, at listed points and over the zone, in our DFT code (2 atoms): 6 s on 16 vCPUs (AMD EPYC)."]}